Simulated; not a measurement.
{"material": "Fm-3m NbN(100) on F-43m TiPtSn(100)", "family": "metals on semiconductors and insulators", "design": {"substrate": "TiPtSn", "film": "NbN", "fit": 1}, "method": "One abrupt interface between two stoichiometric slabs in vacuum, at 0 K, with the film strained to the substrate. Indices are on the axes of each space group's standard setting. Each crystal was relaxed beforehand in r²SCAN+rVV10 in VASP. The learned potential PET-MAD ranked its faces and endings, and with D3 chose the arrangement, and but for magnetic metals and some other magnets set the film's thinning and inner displacements and each slab's far face, which DFT holds as they are. r²SCAN+rVV10 in our DFT code (PAW, 480 eV, dipole correction) relaxed up to 6 Å on each side of the interface, and the same atoms of each slab alone, for up to three pairs of endings. The values are those of the pair with the highest work of separation less the cost of its two cuts, which is the potential's less what the bare slabs gain in DFT. Band edges are those of the unstrained bulk crystals in HSE06, plus any spin–orbit shift from r²SCAN in VASP, lined up by the atoms' potentials in each slab's middle, and followed to the interface along any field there.", "check_against_measurements": {"summary": "The barriers were compared with published measurements on 249 pairs, whatever face was measured and with a pair's two barriers related by its measured gap, and were 0.45 eV off for electrons and 0.53 for holes (root mean square), with the largest misses on wide gaps. Their differences between two substrates under one metal beat predicting none, though for electrons only narrowly without the gaps of over 5 eV, but those between two metals on one substrate didn't: they were 0.44 eV off against 0.38, though 70% of those measured at 0.2 eV or more had the right sign. The works were compared with those of 62 pairs, mostly from liquid drops on ceramics or glass and then raised by 28% (the median by which the solid metals' calculated surface energies exceed their liquids' measured surface tensions), and were 0.76 J/m² too high on average, most of all on nitrides, SiC and diamond, and their differences were worse than predicting none (1.04 against 0.54 J/m²). The dipole is unchecked. Where two metals' barriers were calculated to differ by 0.65 eV or more, the measured difference was typically a third of that, so a ranking of metals is the calculation's, and may not hold in real contacts. The 25 electron barriers that were calculated at 0.6 eV or less, with 1.5 eV or more for holes, were 0.5 eV too low on average. About a fifth of the library was added after this comparison: most of its magnets, ordered alloys and semimetals, every crystal of over 24 atoms, and those with Pr, Nd or a noble gas. Eleven electron barriers with those metals, seven of them Cr's, were then 0.77 eV off, or 0.43 without Cr on BN, which was 2.2 eV too low. Three more were stopped unfinished.", "properties": {"electron barrier": {"bar": "missed, with an error in a change of substrate of 0.63 eV, against a bar of 0.40 and 1.31 for predicting no change", "least_change_taken_as_resolved": "0.65 eV"}, "hole barrier": {"bar": "missed, with an error in a change of substrate of 0.80 eV, against a bar of 0.40 and 1.71 for predicting no change", "least_change_taken_as_resolved": "0.8 eV"}}, "failed": {"a barrier's change between two metals on one substrate": "an error of 0.44 eV, against a bar of 0.40 and 0.38 for predicting no change", "work of separation": "an error in a change of 1.04 J/m², against a bar of 0.45 and 0.54 for predicting no change"}}, "known_limit": "Against measurements of liquid metals on crystals with a gap, this method's works of separation did worse than predicting no change. They are those of ideal, clean faces, and can be many times the measured ones, above all on diamond, SiC and nitrides. Our DFT code often warns that a k-mesh, which is shifted off Γ, lacks the crystal's symmetry. For 107 bulk crystals with that warning, the HSE06 gaps were within 0.1 eV of VASP's. Its effect on the slabs is untested.", "warnings": ["Nothing tests how far the two crystals would react in time, or whether this interface could be grown. Other faces, endings or oxygen contents can give very different values."], "caution": "Some of these results are doubtful; see the notes after them.", "substrate": {"formula": "TiPtSn", "space_group": "F-43m", "lattice_lengths_A": [6.178, 6.178, 6.178], "face": "(100)", "cells_in_the_ending": 2, "outer_planes_before_relaxing": "Pt, Ti₂Sn₂ at 1.5 Å", "on_the_relaxed_bare_face": "each element's outermost atom lies at a depth of 0.0 Å for Pt, 1.0 Å for Sn and 1.3 Å for Ti", "hse06_gap_eV": 1.21, "r2scan_rvv10_gap_without_spin_orbit_coupling_eV": 0.99, "spin_orbit_coupling_included": true, "bare_ionisation_energy_eV": 4.86, "bare_electron_affinity_eV": 3.65}, "film": {"formula": "NbN", "space_group": "Fm-3m", "lattice_lengths_A": [4.404, 4.404, 4.404], "face": "(100)", "cells_in_the_ending": 1, "outer_planes_before_relaxing": "NbN, NbN at 2.2 Å", "on_the_relaxed_bare_face": "each element's outermost atom lies at a depth of 0.0 Å for N and 0.3 Å for Nb", "note": "The lattice lengths are the unstrained crystal's, and the bare levels the strained film's.", "bare_work_function_eV": 3.13}, "fit": "4 cells of NbN(100) on 2 of TiPtSn(100), with [01-1] along [001], in 38.2 Å² and 96 atoms; the film is strained by −0.8% and −0.8% in the plane and +0.5% along its normal", "values": {"electron_barrier_eV": 0.64, "hole_barrier_eV": 0.57, "work_of_separation_J_per_m2": 1.86, "shortest_distance_across_A": 2.09, "interface_dipole_eV": -1.16}, "standard_errors": {}, "definitions": {"electron_barrier_eV": "The substrate's conduction edge less the Fermi level.", "hole_barrier_eV": "The Fermi level less the substrate's valence edge.", "work_of_separation_J_per_m2": "The energy to part the interface into two relaxed slabs, with the film still strained.", "shortest_distance_across_A": "The shortest distance between an atom of the substrate and one of the film.", "interface_dipole_eV": "How far joining raises the film's levels against the substrate's, from where a common vacuum level puts them."}, "search": ["the learned potential PET-MAD, with D3's dispersion, relaxed 32 placings, and has a work of separation of 1.81 J/m² for this one", "TiPtSn(100) is made neutral by a partly filled outer plane, and ends, before relaxing and in 2 cells of its face, in Pt, Ti₂Sn₂ at 1.5 Å", "NbN ends, before relaxing and in one cell of its face, in NbN, NbN at 2.2 Å"], "other_endings": [], "bonding": "shortest distance across 2.09 Å (N–Pt, the film's atom first); contacts within 1.17 times their covalent radii and 0.7 Å of both atoms' shortest: N–Pt 2.6 per nm² at 2.09 Å, Nb–Sn 5.2 per nm² at 3.15–3.16 Å, Nb–Ti 5.2 per nm² at 3.43–3.45 Å", "structure": {"cell_A": [[4.369, 4.369, 0.0], [-4.369, 4.369, 0.0], [0.0, 0.0, 50.4]], "symbols": "Pt Ti Sn Ti Sn Pt Pt Ti Sn Ti Sn Pt Pt Ti Sn Ti Sn Pt Pt Ti Sn Ti Sn Pt Pt Ti Sn Ti Sn Pt Pt Ti Sn Ti Sn Pt Pt Ti Sn Ti Sn Pt Pt Ti Sn Ti Sn Pt Nb N Nb N Nb N Nb N Nb N Nb N Nb N Nb N Nb N Nb N Nb N Nb N Nb N Nb N Nb N Nb N Nb N Nb N Nb N Nb N Nb N Nb N Nb N Nb N", "substrate_atoms": 48, "positions_from_the_learned_potential_A": [[-0.01, 6.55, 6.66], [-2.09, 6.55, 7.95], [-0.01, 4.06, 7.62], [2.08, 6.55, 7.95], [-0.0, 0.3, 7.62], [-2.19, 4.37, 9.35], [2.18, 4.37, 9.35], [-0.0, 0.0, 10.86], [2.19, 6.55, 10.92], [-0.0, 4.37, 10.86], [-2.18, 6.55, 10.92], [0.0, 6.55, 12.43], [0.0, 2.18, 12.43], [2.18, 2.18, 13.97], [0.0, 4.37, 13.97], [2.18, 6.55, 13.97], [0.0, 0.0, 13.97], [-2.18, 4.37, 15.52], [2.18, 4.37, 15.52], [-4.37, 4.37, 17.06], [2.18, 6.55, 17.06], [0.0, 4.37, 17.06], [2.18, 2.18, 17.06], [0.0, 6.55, 18.61], [0.0, 2.18, 18.61], [2.18, 2.18, 20.15], [0.0, 4.37, 20.15], [-2.18, 2.18, 20.15], [0.0, 0.0, 20.15], [-2.18, 4.37, 21.7], [2.18, 4.37, 21.7], [-4.37, 4.37, 23.24], [2.18, 6.55, 23.24], [0.0, 4.37, 23.24], [2.18, 2.18, 23.24], [0.0, 6.55, 24.79], [0.0, 2.18, 24.79], [-2.18, 6.56, 26.36], [0.01, 4.37, 26.3], [-2.19, 2.19, 26.36], [0.0, 0.0, 26.3], [-2.18, 4.37, 27.87], [2.19, 4.37, 27.87], [0.0, 0.07, 29.28], [1.96, 6.56, 29.5], [0.0, 4.31, 29.28], [-1.96, 6.56, 29.5], [-0.0, 2.19, 30.71], [-0.09, 2.19, 43.46], [2.09, 6.56, 43.74], [2.09, 6.56, 41.54], [-0.1, 2.19, 41.34], [-0.1, 2.19, 39.17], [2.08, 6.55, 39.17], [2.29, 6.43, 36.99], [0.11, 2.36, 37.04], [-0.03, 2.07, 34.92], [-2.21, 2.32, 34.75], [2.1, 6.51, 32.58], [-0.0, 2.17, 32.79], [2.09, 4.37, 43.46], [-0.09, 4.37, 43.74], [-0.1, 4.37, 41.54], [2.08, 4.37, 41.34], [2.08, 4.37, 39.17], [-0.1, 4.37, 39.17], [0.1, 4.53, 37.03], [2.28, 4.23, 36.97], [2.14, 4.5, 34.74], [-0.04, 4.26, 34.8], [0.01, 4.46, 32.69], [2.19, 4.34, 32.56], [-2.28, 4.37, 43.46], [4.28, 4.37, 43.74], [4.27, 4.37, 41.54], [-2.28, 4.37, 41.34], [-2.29, 4.37, 39.17], [4.27, 4.37, 39.17], [0.1, 0.15, 37.01], [-2.08, 4.23, 36.98], [-2.23, 4.5, 34.76], [-0.04, 8.64, 34.77], [0.0, 8.65, 32.65], [-2.19, 4.35, 32.58], [-0.09, 6.56, 43.46], [2.09, 2.19, 43.74], [2.09, 2.19, 41.54], [-0.1, 6.56, 41.34], [-0.1, 6.55, 39.17], [2.08, 2.19, 39.17], [-2.09, 6.43, 36.98], [0.1, 6.72, 36.96], [-0.04, 6.47, 34.75], [2.14, 2.32, 34.75], [-2.09, 6.52, 32.59], [0.0, 6.55, 32.5]], "relaxed_positions_A": [[-0.01, 6.55, 6.66], [-2.09, 6.55, 7.95], [-0.01, 4.06, 7.62], [2.08, 6.55, 7.95], [-0.0, 0.3, 7.62], [-2.19, 4.37, 9.35], [2.18, 4.37, 9.35], [0.0, 0.0, 10.86], [2.19, 6.55, 10.92], [-0.0, 4.37, 10.86], [-2.18, 6.55, 10.92], [0.0, 6.55, 12.43], [0.0, 2.18, 12.43], [2.18, 2.18, 13.97], [0.0, 4.37, 13.97], [2.18, 6.55, 13.97], [0.0, 0.0, 13.97], [-2.18, 4.37, 15.52], [2.18, 4.37, 15.52], [-4.37, 4.37, 17.06], [2.18, 6.55, 17.06], [0.0, 4.37, 17.06], [2.18, 2.18, 17.06], [0.0, 6.55, 18.61], [0.0, 2.18, 18.61], [2.18, 2.18, 20.15], [0.0, 4.37, 20.15], [-2.18, 2.18, 20.15], [0.0, 0.0, 20.15], [-2.18, 4.37, 21.7], [2.18, 4.37, 21.7], [-4.37, 4.37, 23.24], [2.18, 6.55, 23.24], [0.0, 4.37, 23.24], [2.18, 2.18, 23.24], [0.0, 6.55, 24.79], [0.0, 2.18, 24.79], [-2.19, 6.55, 26.35], [0.0, 4.37, 26.3], [-2.18, 2.18, 26.35], [-0.0, -0.0, 26.3], [-2.18, 4.37, 27.86], [2.19, 4.37, 27.87], [0.0, 0.1, 29.3], [1.96, 6.56, 29.52], [-0.0, 4.27, 29.3], [-1.96, 6.55, 29.53], [-0.02, 2.18, 30.77], [0.02, 2.17, 43.54], [2.21, 6.54, 43.83], [2.2, 6.54, 41.62], [0.02, 2.17, 41.42], [0.01, 2.17, 39.25], [2.2, 6.54, 39.25], [2.32, 6.46, 37.05], [0.15, 2.31, 37.14], [-0.09, 2.1, 35.03], [-2.25, 2.26, 34.83], [2.14, 6.45, 32.67], [0.03, 2.2, 32.86], [2.21, 4.36, 43.54], [0.02, 4.36, 43.83], [0.02, 4.36, 41.62], [2.2, 4.36, 41.42], [2.2, 4.35, 39.25], [0.01, 4.35, 39.25], [-0.07, 4.51, 37.12], [2.11, 4.29, 36.99], [2.24, 4.43, 34.72], [0.08, 4.28, 34.87], [0.04, 4.46, 32.73], [2.15, 4.33, 32.45], [-2.16, 4.36, 43.54], [4.39, 4.36, 43.83], [4.39, 4.36, 41.62], [-2.17, 4.36, 41.42], [-2.17, 4.35, 39.25], [4.38, 4.35, 39.25], [-0.09, 0.11, 37.09], [-2.26, 4.27, 37.09], [-2.08, 4.47, 34.9], [0.08, 8.67, 34.87], [-0.1, 8.69, 32.75], [-2.17, 4.38, 32.77], [0.02, 6.54, 43.54], [2.21, 2.17, 43.83], [2.2, 2.17, 41.62], [0.02, 6.54, 41.42], [0.01, 6.54, 39.25], [2.2, 2.17, 39.25], [-2.04, 6.46, 37.08], [0.13, 6.67, 37.02], [-0.07, 6.49, 34.81], [2.09, 2.26, 34.84], [-2.08, 6.6, 32.68], [0.04, 6.58, 32.51]], "largest_force_eV_per_A": 0.076}, "notes_on_the_results": {"warnings": ["Alone, the slab of TiPtSn has states deep in its gap, as a face that isn't fully reconstructed does. Its bare levels, the dipole and the work may therefore be far from a real surface's, and so may the line-up where the crystals hardly bond."]}, "run_times": ["structure search with the learned potential PET-MAD and D3 (96 atoms): 199 s on 16 vCPUs (AMD EPYC).", "r²SCAN+rVV10 potentials and edges of a bulk crystal in our DFT code (3 atoms): 5 s on 16 vCPUs (AMD EPYC).", "HSE06 band edges of a bulk crystal in our DFT code (3 atoms): 8 s on 16 vCPUs (AMD EPYC).", "r²SCAN+rVV10 relaxation of a slab in our DFT code, 5 runs (48 to 96 atoms): 137 to 1,286 s each on 16 vCPUs (AMD EPYC).", "r²SCAN+rVV10 single point of a slab in our DFT code, 3 runs (48 to 96 atoms): 30 to 232 s each on 16 vCPUs (AMD EPYC)."]}